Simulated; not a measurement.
{"film": "amorphous In–Ga–Zn oxide (In:Ga:Zn = 4:1:1)", "defect": "an added N₂ molecule", "series": "N₂ molecules in amorphous In–Ga–Zn oxide (In:Ga:Zn = 4:1:1), from site to site", "method": "Plane-wave PAW DFT in our DFT code, at the one k-point (¼, ¼, ¼) and at the film's own fixed lattice. r²SCAN found the structures, with the middle of a smooth cutoff at 330 eV in the searches and then at 540 eV. HSE06, DD-PBE0 and HISS are single points at those structures, at 510 eV. DD-PBE0 has 1/ε∞ = 0.257 of exact exchange, by the film's calculated ε∞, and HISS is a double range-separated hybrid. An even number of electrons was relaxed without spin, and then tested for a lower magnetic state in r²SCAN, but not in the hybrids. \"HSE06, relaxed\" is no single point, but has each structure converged again in HSE06. At each charge DFT relaxed starting structures about the site. Where a first round of those gave a form of the wanted sort, with an even number of electrons, a learned potential proposed more. The lowest form of that sort was taken, which needn't be the lowest in the cell. Where hops were searched, it then settled, step by step, into any lower minimum that it reaches with its charge kept, either over less than 0.2 eV or, if that minimum is no hop away, by a way no higher than its lowest hop. The film wasn't annealed about it. Only whole, neutral N₂ was searched. The first starts lay within about 3.5 Å of the chosen O, and were followed wherever they relaxed to. No dispersion correction was added, which would lower a molecule's energy in the film. Its turning and rattling are treated as harmonic vibrations, which is crude in a wide void. A hop moves the defect by over 1.5 Å, or changes which anions are bonded to each other. It keeps its charge all the way, and in r²SCAN has a barrier back of at least 0.15 eV. Ways on which the charge leaves for a band weren't aimed at, and don't count. A hop may only cross the void that it's in, and leaving that can take several times as much, so the lowest doesn't show how mobile it is. It starts beside its cell's widest void, so the barriers to leaving that are probably higher than those between narrower places. A hop's barrier is r²SCAN's highest saddle over the start, with no zero-point energy or correction for images. Where it has several, those within 0.1 eV of that one were tested too, and some lower ones, as where its prefactor is large. Its rate adds the waiting time over any of them that lengthens the wait by a quarter or more in some method. An untested one may still be the slowest. A rate is along that one way, and counts no time in any minimum but the start. A hop's end may fall further. A single hop may be undone, so these aren't the activation energies of diffusion. Climbing-image nudged elastic bands (NEBs) ran towards the likeliest neighbouring minima. A saddle was sought at each hump, and any that converged was relaxed down both sides, until saddles, or NEBs with no hump, joined the two ends, or a few rounds had run. The lowest hops found are given, with each sort of end in turn. Rates are from harmonic transition-state theory with quantum modes and no thermal expansion, times Skodje and Truhlar's tunnelling factor for a parabolic barrier. A prefactor is one saddle's rate divided by exp(−barrier/kT), so it includes the zero-point energy, which the barrier leaves out. Every method's rate has r²SCAN's prefactor, in which any other mode within 15 cm⁻¹ of zero counts as 15. The modes are the whole cell's, at the lower cutoff. Structures and charges are r²SCAN's. A way that was still unjoined after a few rounds of NEBs was dropped, unless those put it under every joined hop, in which case more were run. In, Ga and Zn count as bonded to O, F or N within 2.65, 2.35 and 2.5 Å, and to Cl within 0.35 more. Two anions are bonded within 2.1 Å, or 2.3 with Cl. A metal's count of O leaves out an added O₂. Its bond to O is broken or made if it passes that length by 0.15 Å on both sides.", "film's_making": "The film is modelled by 7 cubic, periodic and stoichiometric cells of 174 atoms, with no surface and no hydrogen of their own. A learned potential cooled each from a melt, at 10 K/ps from 1,900 to 700 K, at no pressure. 1 more of this film's cells was dropped for beginning to crystallise. r²SCAN relaxed the cells to zero pressure, though a cube keeps a shear stress of about 1 GPa, and aged them: it put a vacancy (neutral, and +2) or a proton at each O, or a hydride beside each metal atom, relaxed, undid that and relaxed again, and kept any form that was over 0.04 eV lower with no O–O or metal–metal bond. A wider search can still find lower ones. A sputtered or ALD film isn't made so, and its structure may differ.", "known_errors": "At 14 sites of seven such defects in two compositions, r²SCAN's search was repeated with about twice the starts and paths. Two, of F and Cl in an O's place, found lower starts and hadn't ended. Of the others' 14 lowest barriers, eight stayed within 0.05 eV, and six fell, by 3 to 23%, so a lower hop is often missed. Converged again in cells four times as large, in r²SCAN at the lower cutoff, 13 barriers moved by 0.06 eV (root mean square; 4% of their mean), and one of them by about 20%. Another, which moves 26 atoms, didn't converge there. At the same structures, 94 r²SCAN barriers, none of them O₂'s, differed in VASP by 0.05 eV (root mean square; 4% of their mean), and the oxide ion's by 9%. Against the RPA at the same structures, 131 barriers of F, Cl, N₂ and the oxide ion differed by 8% in r²SCAN, 4% in HSE06, 5% in DD-PBE0 and 14% in HISS (root mean squares, over their mean of 1.3 eV). These defects' prefactors weren't tested, and nor was the harmonic approximation.", "lab_check": "We know of no measured barrier or rate that is surely this defect's, so these values are unchecked.", "cell": {"atoms": "In48 Ga12 Zn12 O102", "side_Å": 13.05, "film's_density_g/cm³": 6.37}, "site": "cell 4, site 170, an O that was chosen beside its cell's widest void", "charges": [{"charge": "0", "start": {"it_is": "an N₂ molecule", "bonds": ["N–N at 1.096 Å"], "its_anions": [{"atom": "N", "its_metals_(and_how_many_O_each_has)": "none", "Bader_charge_e": -0.06}, {"atom": "N", "its_metals_(and_how_many_O_each_has)": "none", "Bader_charge_e": -0.04}]}, "search": "12 relaxations at neighbouring places, 17 NEBs and 9 saddles, some of which may be the same", "hops": [{"hop": "N₂ moves to another place", "its_move_Å": 3.84, "saddles_on_the_way": 1, "film's_change": {"furthest_move": "N by 4.20 Å", "move_over_0.5_Å": "2 N, 8 O, 4 In and 2 Zn", "bonds_broken": "7 In–O and 3 Zn–O", "bonds_made": "6 In–O, 2 Ga–O and 2 Zn–O"}, "saddle": {"its_unstable_mode_moves_most": "N", "bonds": ["N–N at 1.109 Å"], "its_anions": [{"atom": "N", "its_metals_(and_how_many_O_each_has)": "In at 2.62 Å (5 O)", "Bader_charge_e": -0.02}, {"atom": "N", "its_metals_(and_how_many_O_each_has)": "In at 2.43 Å (5 O), In at 2.53 Å (5 O)", "Bader_charge_e": -0.15}], "atoms_within_3.5_Å_of_the_moving_N_xyz": "N 0.00 0.00 0.00; N 0.22 -1.06 0.24; O -0.86 1.34 1.81; In -0.33 -0.71 -2.30; In 1.99 0.84 1.32; O 0.94 1.15 -2.48; O 2.89 0.31 -0.42; O -1.40 -2.20 -1.38; O -1.44 -1.97 1.71; Zn -1.36 -0.25 2.70; O 1.59 -1.61 -2.04; O 2.16 -1.38 1.76; O -2.07 0.57 -2.42; In -2.80 -1.88 0.09; Ga 2.56 0.03 -2.38", "imaginary_wavenumber_cm⁻¹": 64}, "end": {"it_is": "an N₂ molecule", "bonds": ["N–N at 1.104 Å"], "its_anions": [{"atom": "N", "its_metals_(and_how_many_O_each_has)": "In at 2.31 Å (5 O)", "Bader_charge_e": -0.11}, {"atom": "N", "its_metals_(and_how_many_O_each_has)": "In at 2.48 Å (4 O)", "Bader_charge_e": -0.06}]}, "end_over_the_start_eV": {"r²SCAN": 1.53, "HSE06": 1.31, "DD-PBE0": 1.32, "HISS": 1.2, "HSE06, relaxed": 1.24}, "barrier_eV": {"r²SCAN": 1.92, "HSE06": 1.75, "DD-PBE0": 1.76, "HISS": 1.72, "HSE06, relaxed": 1.71}, "barrier's_range_across_methods": {"eV": 0.2, "percent_of_their_mean": 11}, "zero-point_change_eV": 0.08, "rates": {"100 °C": {"prefactor_THz": 1.2, "log10_of_the_rate_per_second": {"r²SCAN": -13.8, "HSE06": -11.5, "DD-PBE0": -11.7, "HISS": -11.2, "HSE06, relaxed": -11.1}, "range_in_decades": 2.8}, "250 °C": {"prefactor_THz": 1.7, "log10_of_the_rate_per_second": {"r²SCAN": -6.2, "HSE06": -4.6, "DD-PBE0": -4.7, "HISS": -4.4, "HSE06, relaxed": -4.3}, "range_in_decades": 2.0}, "400 °C": {"prefactor_THz": 2.0, "log10_of_the_rate_per_second": {"r²SCAN": -2.1, "HSE06": -0.8, "DD-PBE0": -0.9, "HISS": -0.6, "HSE06, relaxed": -0.5}, "range_in_decades": 1.5}}, "notes": ["Much of the cell rearranges on the way, so its barrier and prefactor may depend strongly on the cell's size."]}], "barriers_of_the_other_hops_that_were_found,_in_r²SCAN_at_the_lower_cutoff_eV": [2.27, 2.96, 3.12, 3.31]}], "note_on_the_runs": "A run of rough relaxations has up to four, with the time of all and the steps of the longest.", "run_times": ["rough r²SCAN relaxations of a search, in our DFT code, 3 runs (176 atoms): 791 to 2,329 s each on 4 vCPUs (AMD EPYC, Intel Xeon).", "rough r²SCAN bands, with their saddles and descents, in our DFT code, 17 runs (176 atoms): 168 to 6,317 s each on 4 vCPUs (AMD EPYC, Intel Xeon).", "r²SCAN saddle search and single point, in our DFT code (176 atoms): 371 s on 8 vCPUs (AMD EPYC).", "single points in HSE06, DD-PBE0, HISS, with the search for lower states, in our DFT code, 2 runs (176 atoms): 46 to 88 s each on one H100.", "HSE06 saddle search and single point, in our DFT code (176 atoms): 38 s on one H100.", "r²SCAN relaxation and single point, in our DFT code (176 atoms): 445 s on 8 vCPUs (Intel Xeon).", "HSE06 relaxation and single point, in our DFT code (176 atoms): 26 s on one H100.", "the whole cell's rough r²SCAN force constants, by finite differences, in our DFT code, 2 runs (176 atoms): 221 to 275 s each on one H100."]}